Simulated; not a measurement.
{"property": "how strain changes a point defect's energies", "host": "diamond", "formula": "C", "defect": "B on a site of C paired with Ge on a site of C", "symbol": "B_C–Ge_C", "method": "Plane-wave PAW DFT, in a supercell of 256 sites with one k-point away from Γ, Gaussian smearing of 0.01 eV and no symmetry, at 0 K and without vibrations, dispersion or spin–orbit coupling. Each charge starts from its own lowest site, structure and spin, which a search of many sites, rebonded shapes and random moves had found in r²SCAN and HSE06, without strain and with an older build. HSE06 relaxed the atoms to 0.005 eV/Å without strain, and to 0.01 at each strain of the series. DD-r²SCAN and r²SCAN each moved the atoms again, without strain. Each method has its own lattice and elastic constants, and its cutoff's middle is 390 eV in HSE06, 450 eV in DD-r²SCAN and 450 eV in r²SCAN. DD-r²SCAN is a dielectric-dependent global hybrid on r²SCAN, whose 17.3% of exact exchange is the inverse of r²SCAN's optical permittivity. G₀W₀ gives only the slope of the host's gap, on r²SCAN's orbitals and lattice and among 6×6×6 k-points. Each relaxed cell was searched for lower electronic states, with an open shell's net spin held. A strained one starts from the unstrained structure and magnetic order, so another form may come lower under strain. Dipoles come from the stress less the perfect supercell's, averaged over the defect's own symmetry. Charged formation energies have Kumagai and Oba's correction, with r²SCAN's static permittivity and its slope in the strain. Their dipoles take the band edge's own slope, in place of the program's estimated offset.", "known_error": "Against measurements, and as a share of their mean size, HSE06 missed the volumes of 12 dopants in Si, Ge, GaAs and diamond by 20% on average, the pressure shifts of 16 levels in Si, Ge, GaAs and InP by 19%, and the traceless dipoles of 6 defects in Si and diamond by 26%, with every clear sign right. Most of those levels' shifts are largely the band's own. No other host was checked, and so no oxide or nitride.", "definitions": "Strain and stress are positive in tension. The conventional cell's a lies along x and its b in the plane of x and y, and tensors are listed as xx, yy, zz, yz, xz and xy. The elastic dipole is minus the formation energy's slope in the strain, with the atoms' chemical potentials fixed. The relaxation volume is that energy's slope in the pressure, where 1 Å³ is 6.24 meV/GPa. It's the crystal's change of volume at a fixed number of sites. An atom's listed neighbours are only its nearest, and may leave out bonds that are over about a tenth longer. A charged defect's values depend on where its electrons go, and have the Fermi level tied to the valence band's top unless they name the conduction band. Where a strain splits either edge, dipoles and slopes take its mean, while the series takes the highest valence state and the lowest conduction one. Under biaxial strain the crystal is a film on the named plane with a free face, and under uniaxial stress a bar along the named direction with free sides, both by linear elasticity. Slopes are for the printed orientation under each equivalent plane or direction. The series takes at each sign the one that lowers the energy most, as if the defect could turn. Each charge is oriented and turned by itself, so the difference of two charges' printed slopes needn't be a level's.", "notes": ["At the charge -1: In the search this pair lay above its separated parts at every Fermi level, so it isn't bound, and would last only while they can't move."], "host_crystal": {"space_group": "Fd-3m", "a_b_c_Å": {"HSE06": [3.545, 3.545, 3.545], "DD-r²SCAN": [3.546, 3.546, 3.546], "r²SCAN": [3.56, 3.56, 3.56]}, "volume_per_atom_Å3": {"HSE06": 5.57, "DD-r²SCAN": 5.57, "r²SCAN": 5.64}, "bulk_modulus_GPa": {"HSE06": 471, "DD-r²SCAN": 471, "r²SCAN": 451}, "elastic_constants_in_HSE06_GPa": {"C11": 1138, "C12": 137, "C44": 609}, "band_gap_eV": {"HSE06": 5.33, "DD-r²SCAN": 5.62, "r²SCAN": 4.36}, "gap_under_pressure_meV_per_GPa": {"HSE06": 5.3, "DD-r²SCAN": 5.4, "r²SCAN": 5.1, "G₀W₀": 6.2}, "dipole_to_add_per_unit_charge_for_the_conduction_band_in_HSE06_eV": [2.5, 2.5, 2.5, 0.0, 0.0, 0.0]}, "states": [{"charge": 1, "net_spin_μB": 0, "structure_in_HSE06": {"point_group_within_0.04_Å": "3m", "in_words": "One B has 3 C at 1.52 Å and 1 Ge at 1.96 Å, and lies 0.46 Å from a site of C, which in the perfect crystal has 4 neighbours at a mean 1.53 Å. One Ge has 3 C at 1.77 Å and 1 B at 1.96 Å, and lies on a site of C, which in the perfect crystal has 4 neighbours at a mean 1.53 Å.", "nearest_atoms_Å": ["Ge 0.56 -0.56 -0.56", "B -0.56 0.56 0.56", "C -1.21 1.21 -0.66", "C -1.21 -0.66 1.21", "C 0.66 1.21 1.21", "C 1.58 0.47 -1.58", "C -0.47 -1.58 -1.58", "C 1.58 -1.58 0.47"]}, "Bader_charges_and_volumes_in_HSE06": "B +1.78 e and 2.2 Å³; Ge +1.64 e and 7.6 Å³", "elastic_dipole_eV": {"HSE06": [34.6, 34.6, 34.6, -6.6, 6.6, 6.6], "DD-r²SCAN": [34.9, 34.9, 34.9, -6.5, 6.5, 6.5], "r²SCAN": [34.2, 34.2, 34.2, -6.1, 6.1, 6.1]}, "relaxation_volume_Å3": {"HSE06": 11.8, "DD-r²SCAN": 11.9, "r²SCAN": 12.2}, "relaxation_volume_with_the_Fermi_level_at_the_conduction_band_Å3": {"HSE06": 12.6, "DD-r²SCAN": 12.7, "r²SCAN": 13.0}, "slopes_of_the_formation_energy": {"meV_per_%_of_biaxial_strain": {"(0 0 1), (0 1 0), (1 0 0)": {"HSE06": -608, "DD-r²SCAN": -620, "r²SCAN": -611}}, "meV_per_%_of_strain_under_uniaxial_stress": {"[1 1 0], [1 0 1], [0 1 -1]": {"HSE06": -368, "DD-r²SCAN": -373, "r²SCAN": -363}, "[1 -1 0], [1 0 -1], [0 1 1]": {"HSE06": -234, "DD-r²SCAN": -241, "r²SCAN": -240}}}}, {"charge": 0, "net_spin_μB": 1, "structure_in_HSE06": {"point_group_within_0.04_Å": "3m", "in_words": "One B has 3 C at 1.54 Å and 1 Ge at 1.86 Å, and lies 0.34 Å from a site of C, which in the perfect crystal has 4 neighbours at a mean 1.53 Å. One Ge has 3 C at 1.77 Å and 1 B at 1.86 Å, and lies on a site of C, which in the perfect crystal has 4 neighbours at a mean 1.53 Å. The largest moments, in μB, are 0.22 on Ge and 0.20 on B.", "nearest_atoms_Å": ["Ge 0.54 -0.54 -0.54", "B -0.54 0.54 0.54", "C -1.27 1.27 -0.59", "C -1.27 -0.59 1.27", "C 0.59 1.27 1.27", "C 1.56 0.49 -1.56", "C -0.49 -1.56 -1.56", "C 1.56 -1.56 0.49"]}, "Bader_charges_and_volumes_in_HSE06": "B +1.57 e and 2.6 Å³; Ge +1.48 e and 7.8 Å³", "elastic_dipole_eV": {"HSE06": [35.5, 35.5, 35.5, -4.0, 4.0, 4.0], "DD-r²SCAN": [35.7, 35.7, 35.7, -4.0, 4.0, 4.0], "r²SCAN": [34.8, 34.8, 34.8, -3.8, 3.8, 3.8]}, "relaxation_volume_Å3": {"HSE06": 12.1, "DD-r²SCAN": 12.2, "r²SCAN": 12.4}, "slopes_of_the_formation_energy": {"meV_per_%_of_biaxial_strain": {"(0 0 1), (0 1 0), (1 0 0)": {"HSE06": -625, "DD-r²SCAN": -636, "r²SCAN": -621}}, "meV_per_%_of_strain_under_uniaxial_stress": {"[1 1 0], [1 0 1], [0 1 -1]": {"HSE06": -350, "DD-r²SCAN": -355, "r²SCAN": -344}, "[1 -1 0], [1 0 -1], [0 1 1]": {"HSE06": -269, "DD-r²SCAN": -274, "r²SCAN": -268}}}}, {"charge": -1, "net_spin_μB": 0, "structure_in_HSE06": {"point_group_within_0.04_Å": "3m", "in_words": "One Ge has 3 C at 1.77 Å and 1 B at 1.77 Å, and lies on a site of C, which in the perfect crystal has 4 neighbours at a mean 1.53 Å. One B has 3 C at 1.54 Å and 1 Ge at 1.77 Å, and lies 0.26 Å from a site of C, which in the perfect crystal has 4 neighbours at a mean 1.53 Å.", "nearest_atoms_Å": ["Ge -0.51 0.51 -0.51", "B 0.51 -0.51 0.51", "C -0.54 -1.31 1.31", "C 1.31 0.54 1.31", "C 1.31 -1.31 -0.54", "C -1.55 -0.48 -1.55", "C 0.48 1.55 -1.55", "C -1.55 1.55 0.48"]}, "Bader_charges_and_volumes_in_HSE06": "Ge +1.28 e and 8.0 Å³; B +1.41 e and 2.8 Å³", "elastic_dipole_eV": {"HSE06": [36.7, 36.7, 36.7, -0.1, 0.1, -0.1], "DD-r²SCAN": [36.8, 36.8, 36.8, -0.1, 0.1, -0.1], "r²SCAN": [35.8, 35.8, 35.8, -0.1, 0.1, -0.1]}, "relaxation_volume_Å3": {"HSE06": 12.5, "DD-r²SCAN": 12.5, "r²SCAN": 12.7}, "relaxation_volume_with_the_Fermi_level_at_the_conduction_band_Å3": {"HSE06": 11.6, "DD-r²SCAN": 11.7, "r²SCAN": 11.9}, "slopes_of_the_formation_energy": {"meV_per_%_of_biaxial_strain": {"(0 0 1), (0 1 0), (1 0 0)": {"HSE06": -645, "DD-r²SCAN": -655, "r²SCAN": -638}}, "meV_per_%_of_strain_under_uniaxial_stress": {"[1 1 0], [1 0 -1], [0 1 1]": {"HSE06": -318, "DD-r²SCAN": -323, "r²SCAN": -314}, "[1 -1 0], [1 0 1], [0 1 -1]": {"HSE06": -320, "DD-r²SCAN": -325, "r²SCAN": -316}}}}], "levels": [{"transition": "(+1/0)", "above_the_valence_band_eV": {"HSE06": 0.48, "DD-r²SCAN": 0.52, "r²SCAN": 0.05}, "growth_of_its_distance_from_the_valence_band_meV_per_GPa": {"HSE06": 2, "DD-r²SCAN": 2, "r²SCAN": 1}, "growth_of_its_distance_from_the_conduction_band_meV_per_GPa": {"HSE06": 3, "DD-r²SCAN": 4, "r²SCAN": 4}}, {"transition": "(0/-1)", "above_the_valence_band_eV": {"HSE06": 1.59, "DD-r²SCAN": 1.71, "r²SCAN": 1.15}, "growth_of_its_distance_from_the_valence_band_meV_per_GPa": {"HSE06": 2, "DD-r²SCAN": 2, "r²SCAN": 2}, "growth_of_its_distance_from_the_conduction_band_meV_per_GPa": {"HSE06": 3, "DD-r²SCAN": 3, "r²SCAN": 3}}], "agreement_of_the_methods": "Each of the defect's volumes and slopes has 3 methods. Of the 14 that aren't close to zero, they agree on every sign, and their range is a median 3% of the largest size. They agree on the order of the charges' volumes.", "series_in_HSE06": {"hydrostatic_pressure": {"volume_change_%": [-1.5, 0.0, 1.5], "pressure_GPa": [7.27, 0.0, -6.85], "band_gap_eV": [5.365, 5.327, 5.29], "charge_+1": {"change_in_formation_energy_meV": [524, 0, -514], "the_same_at_the_conduction_band_meV": [562, 0, -551], "mean_distance_from_B_to_its_3_nearest_C_Å": [1.518, 1.524, 1.531], "mean_distance_from_Ge_to_its_3_nearest_C_Å": [1.765, 1.771, 1.777]}, "charge_0": {"change_in_formation_energy_meV": [539, 0, -528], "mean_distance_from_B_to_its_3_nearest_C_Å": [1.528, 1.536, 1.543], "mean_distance_from_Ge_to_its_3_nearest_C_Å": [1.764, 1.771, 1.778]}, "charge_-1": {"change_in_formation_energy_meV": [556, 0, -545], "mean_distance_from_Ge_to_its_3_nearest_C_Å": [1.767, 1.774, 1.782], "mean_distance_from_B_to_its_3_nearest_C_Å": [1.536, 1.544, 1.551]}, "(+1/0)_above_the_valence_band_eV": [0.492, 0.477, 0.463], "(0/-1)_above_the_valence_band_eV": [1.606, 1.589, 1.572]}, "biaxial_strain_on_(0 0 1)_unless_another_is_named": {"strain_%": [-2.0, -1.0, 0.0, 1.0, 2.0], "stress_GPa": [-26.75, -12.89, 0.0, 11.97, 23.08], "volume_change_per_unit_strain": 1.76, "band_gap_eV": [5.068, 5.2, 5.327, 4.951, 4.59], "rise_of_the_valence_top_beyond_its_mean_slope_meV": [146, 69, 0, 130, 254], "what_spin–orbit_coupling_would_add_to_that_rise_meV": [0, 0, 0, -5, -5], "charge_+1": {"change_in_formation_energy_meV": [1308, 665, 0, -490, -1003], "the_same_at_the_conduction_band_meV": [1049, 538, 0, -866, -1740], "mean_distance_from_B_to_its_3_nearest_C_Å": [1.509, 1.517, 1.524, 1.533, 1.542], "mean_distance_from_Ge_to_its_3_nearest_C_Å": [1.757, 1.764, 1.771, 1.778, 1.786]}, "charge_0": {"change_in_formation_energy_meV": [1244, 624, 0, -626, -1253], "mean_distance_from_B_to_its_3_nearest_C_Å": [1.519, 1.527, 1.536, 1.545, 1.554], "mean_distance_from_Ge_to_its_3_nearest_C_Å": [1.755, 1.763, 1.771, 1.779, 1.787]}, "charge_-1": {"change_in_formation_energy_meV": [1170, 582, 0, -769, -1521], "mean_distance_from_Ge_to_its_3_nearest_C_Å": [1.757, 1.766, 1.774, 1.783, 1.792], "mean_distance_from_B_to_its_3_nearest_C_Å": [1.526, 1.535, 1.544, 1.553, 1.562]}, "(+1/0)_above_the_valence_band_eV": [0.413, 0.436, 0.477, 0.34, 0.227], "(0/-1)_above_the_valence_band_eV": [1.514, 1.547, 1.589, 1.446, 1.32]}, "uniaxial_stress_along_[1 1 0]_unless_another_is_named": {"strain_%": [-1.0, 0.0, 1.0], "stress_GPa": [-12.67, 0.0, 11.93], "volume_change_per_unit_strain": 0.87, "band_gap_eV": [5.246, 5.327, 5.129], "rise_of_the_valence_top_beyond_its_mean_slope_meV": [52, 0, 63], "what_spin–orbit_coupling_would_add_to_that_rise_meV": [-4, 0, -4], "charge_+1": {"direction": ["[1 -1 0]", null, "[1 1 0]"], "change_in_formation_energy_meV": [269, 0, -301], "the_same_at_the_conduction_band_meV": [188, 0, -499], "mean_distance_from_B_to_its_3_nearest_C_Å": [1.523, 1.524, 1.531], "mean_distance_from_Ge_to_its_3_nearest_C_Å": [1.768, 1.771, 1.775]}, "charge_0": {"direction": ["[1 -1 0]", null, "[1 1 0]"], "change_in_formation_energy_meV": [264, 0, -347], "mean_distance_from_B_to_its_3_nearest_C_Å": [1.534, 1.536, 1.542], "mean_distance_from_Ge_to_its_3_nearest_C_Å": [1.768, 1.771, 1.776]}, "charge_-1": {"direction": ["[1 1 0]", null, "[1 -1 0]"], "change_in_formation_energy_meV": [268, 0, -381], "mean_distance_from_Ge_to_its_3_nearest_C_Å": [1.77, 1.774, 1.778], "mean_distance_from_B_to_its_3_nearest_C_Å": [1.538, 1.544, 1.546]}, "(+1/0)_above_the_valence_band_eV": [0.471, 0.477, 0.431], "(0/-1)_above_the_valence_band_eV": [1.593, 1.589, 1.555]}}, "run_times": ["HSE06 relaxation and search for lower states of the perfect supercell, in the DFT code (256 atoms): 571 s on 8 vCPUs (AMD EPYC).", "HSE06 relaxation and search for lower states, in the DFT code, 3 runs (256 atoms): 24 s each on one H100.", "HSE06 relaxations and searches for lower states under strain of the perfect supercell, in the DFT code, 2 runs (256 atoms): 35 to 40 s each on one H200.", "HSE06 relaxations and searches for lower states under strain of the perfect supercell, in the DFT code, 2 runs (256 atoms): 37 to 60 s each on one H100.", "HSE06 relaxations and searches for lower states under strain, in the DFT code, 3 runs (256 atoms): 126 to 280 s each on one H100.", "DD-r²SCAN relaxation and search for lower states of the perfect supercell, in the DFT code (256 atoms): 37 s on one H200.", "DD-r²SCAN relaxation and search for lower states, in the DFT code, 3 runs (256 atoms): 32 to 38 s each on one H100.", "r²SCAN relaxation and search for lower states of the perfect supercell, in the DFT code (256 atoms): 114 s on 8 vCPUs (AMD EPYC).", "r²SCAN relaxation and search for lower states, in the DFT code, 3 runs (256 atoms): 121 to 183 s each on 8 vCPUs (Intel Xeon)."]}